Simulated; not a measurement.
{"property": "local vibrational modes of a defect", "host": "silicon", "formula": "Si", "defect": "B on a site of Si paired with an interstitial C", "symbol": "B_Si–C_i", "charge": "+1", "space_group_of_the_host": "Fd-3m", "series": ["Local modes of B on a site of Si paired with another defect, in silicon", "Local modes of B_Si–C_i in silicon, by charge", "Local modes of B_Si–C_i(+1) across hosts"], "method": "Every value is calculated by DFT, and not measured, in the plane-wave PAW program VASP 6.6.1, and is in the meta-GGA r²SCAN unless it's under another method's name. The cell has 216 sites, on the lattice of r²SCAN in our DFT code, with one mean-value k-point, a cutoff of 500 eV and the PAW files B_GW, C_GW_new and Si. Its charge has a uniform background, and its forces no correction for that. Each run began with a rough one in PBEsol, from neutral atoms, whose mismatch in charge can set off a BRMIX warning there. The form and spin that it starts from were the lowest at this charge in HSE06, in a search of many sites, shapes and spins in our DFT code, on an earlier build, in which this charge is stable for some Fermi levels. That leaves out states whose carrier spreads into the host's bands. Such a search misses a lower form in about 4% of cases. r²SCAN relaxed that start, and moved each light atom (C#2 and B#1) by ±0.02 Å along three axes. The other force constants began as the perfect supercell's in r²SCAN, with guessed springs for new bonds. Those that a local mode needs were then calculated, by further moves along it, until at least 95% of it lay along calculated moves. That analysis is by our own code. To compare methods, r²SCAN, the screened hybrid HSE06 and the GGAs PBEsol and RPBE were each set to relax the defect in a cell of 64 sites with one k-point, and to move it there along the highest of those modes, up to three (only the highest of a degenerate set), allowing for a small change in their shape. All keep that one lattice. Each method's own would change its values. There is no dispersion term, spin–orbit coupling, temperature or zero-point expansion of the lattice.", "lab_check": "For modes of heavier atoms, r²SCAN passed a check against 45 measured lines in semiconductors, with none in an oxide. It found no mode for one. Its harmonic values of the rest were 2.0% off on average and 9% at worst, and its changes between defects in one host were 8% off, with the right sign in 269 of the 270 that were over 3%. HSE06 was about 2% off, and PBEsol and RPBE 3 to 4% too low. Over both H and heavier atoms, 45 isotope shifts were 4.6% off. Most of the measured lines were read in abstracts, reviews and tables, and no mode in a gap of the host's bands was among them.", "known_error": "In four defects in silicon, a 2×2×2 k-mesh changed the local modes in this cell by at most 1.3%. But it changed the two of H beside Pt by 6% and 25%, and H beside Ag didn't converge on it, so a defect with a deep level and a soft bond can be much further off. Harder PAW files at 950 eV changed 115 defects' modes by 0.5% on average and 7% at most. Moving every atom changed three defects' by at most 0.2%. A mode near a band's edge can count as local in one cell and not in another, and one can be missed if it's weakly localised, above all in a gap, or if it lies mostly on a displaced neighbour. Under 1,000 cm⁻¹ HSE06's values, which come from its forces, are now and then rough. ", "definitions": "A local mode here lies outside the perfect crystal's phonon bands (over 1% above their top, or in a gap and 2.5% clear of them), and has at least 30% of its kinetic energy on the light atoms and their neighbours. The defect's other atoms may have modes of their own, which are given apart, and only where they were calculated and lie over 2% above the bands. The point group is that of the atoms within about 3 Å of the defect, to 0.05 Å. Modes that it makes degenerate are given as one, at their mean, since the cell's shape and its k-points can split them, and can lower the point group too. Wavenumbers are harmonic unless they're called anharmonic, and are for each element's commonest isotope. Whether a mode shows in infrared absorption or Raman scattering isn't calculated. A light atom's force constants and own wavenumbers are with every other atom held, along its three principal axes, and aren't lines of a spectrum. Its quartiles are those of the wavenumbers among which its kinetic energy along that axis is shared once all atoms move. Inside the host's bands these are rough, since they rest mostly on the perfect crystal's force constants, and are no sharp lines. A small v is a vacancy.", "notes": ["In the search this charge was stable over less than 0.15 eV of Fermi levels in HSE06 and not stable in r²SCAN, so it may not occur in equilibrium.", "In the search r²SCAN preferred a somewhat different structure, so in r²SCAN this one may be metastable."], "structure_in_r²SCAN": {"shape": "One B lies 0.86 Å from a 4-fold site of Si, with 1 C at 1.42 Å and 1 Si at 1.91 Å. One C lies 0.56 Å from a 4-fold site of Si, with 1 B at 1.42 Å and 3 Si at 2.04 to 2.05 Å. Those two atoms are 1.42 Å apart.", "point_group": "C3v", "atoms_Å": {"B#1": "0.000 0.000 0.000", "C#2": "-0.811 0.839 0.812", "Si#3": "1.101 -1.099 -1.101", "Si#4": "0.644 1.840 1.824", "Si#5": "-1.822 1.837 -0.646", "Si#6": "-1.819 -0.635 1.818"}, "largest_force_left_eV/Å": 0.004}, "electrons_in_r²SCAN": {"net_spin_μB": 0, "least_gap_within_one_spin_at_the_k_point_eV": 0.9, "energies_of_other_net_spins_above_it_unrelaxed_with_64_sites_and_one_k_point_eV": {"2 μB": 1.0}}, "top_of_the_host's_phonon_bands_in_r²SCAN": "519 cm⁻¹, from the force constants of a perfect cell of 216 sites.", "local_modes": [{"r²SCAN_wavenumber_cm⁻¹": 1411, "degeneracy": 1, "lies": "172% above the host's phonon bands", "motion": "It mainly stretches C#2–B#1.", "shares_of_its_kinetic_energy": {"B#1": 0.6, "C#2": 0.39}, "moves_for_a_longest_of_1": {"B#1": "0.57 -0.59 -0.57", "C#2": "-0.44 0.45 0.44", "Si#3": "-0.05 0.05 0.05"}, "changes_of_bonds_with_those_moves": {"B#1–C#2": 1.77, "C#2–Si#4": -0.12, "C#2–Si#5": -0.12, "B#1–Si#3": -1.08}, "direction_of_B#1's_move": "1° from a ⟨111⟩ direction", "isotopes_in_r²SCAN": [{"change": "¹³C in place of ¹²C at C#2", "wavenumber_cm⁻¹": 1390, "shift_cm⁻¹": -21.0}, {"change": "¹⁰B in place of ¹¹B at B#1", "wavenumber_cm⁻¹": 1452, "shift_cm⁻¹": 41.8}], "by_method_with_64_sites_and_one_k_point_cm⁻¹": {"r²SCAN": 1419, "HSE06": 1433, "PBEsol": 1365, "RPBE": 1376}, "methods'_range_as_%_of_their_mean": 4.9}, {"r²SCAN_wavenumber_cm⁻¹": 620, "degeneracy": 1, "lies": "19% above the host's phonon bands", "shares_of_its_kinetic_energy": {"C#2": 0.41, "Si#3": 0.37, "B#1": 0.19}, "moves_for_a_longest_of_1": {"B#1": "-0.41 0.41 0.41", "C#2": "-0.56 0.61 0.56", "Si#3": "0.36 -0.36 -0.35", "Si#4": "0.01 -0.07 -0.06", "Si#5": "0.06 -0.07 -0.01", "Si#6": "0.06 -0.01 -0.06"}, "changes_of_bonds_with_those_moves": {"B#1–C#2": 0.3, "C#2–Si#4": -0.24, "C#2–Si#5": -0.23, "C#2–Si#6": -0.16, "B#1–Si#3": 1.33}, "direction_of_C#2's_move": "2° from a ⟨111⟩ direction", "isotopes_in_r²SCAN": [{"change": "¹³C in place of ¹²C at C#2", "wavenumber_cm⁻¹": 610, "shift_cm⁻¹": -10.2}, {"change": "¹⁰B in place of ¹¹B at B#1", "wavenumber_cm⁻¹": 626, "shift_cm⁻¹": 5.3}, {"change": "³⁰Si in place of ²⁸Si at Si#3", "wavenumber_cm⁻¹": 613, "shift_cm⁻¹": -7.6}], "by_method_with_64_sites_and_one_k_point_cm⁻¹": {"r²SCAN": 621, "HSE06": 621, "PBEsol": 601, "RPBE": 607}, "methods'_range_as_%_of_their_mean": 3.3}], "light_atoms_in_r²SCAN": [{"atom": "C#2", "neighbours_Å": {"B#1": 1.422, "Si#4": 2.036, "Si#5": 2.036, "Si#6": 2.049}, "principal_axes": [{"axis": "-0.57 0.59 0.57", "force_constant_eV/Å²": 41.4, "own_wavenumber_cm⁻¹": 968, "quartiles_cm⁻¹": [620, 620, 1410]}, {"axis": "0.72 0.01 0.70", "force_constant_eV/Å²": 9.23, "own_wavenumber_cm⁻¹": 457, "quartiles_cm⁻¹": [390, 520, 530]}, {"axis": "-0.41 -0.81 0.43", "force_constant_eV/Å²": 8.62, "own_wavenumber_cm⁻¹": 442, "quartiles_cm⁻¹": [370, 480, 510]}]}, {"atom": "B#1", "neighbours_Å": {"C#2": 1.422, "Si#3": 1.906}, "angle_between_them_°": 179, "principal_axes": [{"axis": "-0.57 0.59 0.57", "force_constant_eV/Å²": 51.8, "own_wavenumber_cm⁻¹": 1131, "quartiles_cm⁻¹": [620, 1410, 1410]}, {"axis": "0.71 0.01 0.70", "force_constant_eV/Å²": 4.19, "own_wavenumber_cm⁻¹": 322, "quartiles_cm⁻¹": [300, 330, 340]}, {"axis": "-0.41 -0.81 0.42", "force_constant_eV/Å²": 3.95, "own_wavenumber_cm⁻¹": 313, "quartiles_cm⁻¹": [290, 320, 320]}]}], "bonds_by_method_with_64_sites_and_one_k_point_Å": {"B#1–C#2": {"r²SCAN": 1.421, "HSE06": 1.419, "PBEsol": 1.434, "RPBE": 1.433}}, "host_crystal": {"primitive_cell_Å": ["0.0000 2.7221 -2.7221", "-2.7221 -2.7221 0.0000", "0.0000 2.7221 2.7221"], "supercell_matrices": {"216 sites": [[-3, -6, -3], [-3, 0, 3], [-3, 0, -3]], "64 sites": [[-2, -4, -2], [-2, 0, 2], [-2, 0, -2]]}}, "run_times": ["r²SCAN relaxation, force constants and local modes, in VASP, in the main cell (217 atoms): 5,553 s on 32 vCPUs (AMD EPYC).", "r²SCAN relaxation and displacements, in VASP, in the small cell (65 atoms): 380 s on 16 vCPUs (AMD EPYC).", "HSE06 relaxation and displacements, in VASP, in the small cell (65 atoms): 749 s on 16 vCPUs (AMD EPYC).", "PBEsol relaxation and displacements, in VASP, in the small cell (65 atoms): 160 s on 16 vCPUs (Intel Xeon).", "RPBE relaxation and displacements, in VASP, in the small cell (65 atoms): 93 s on 16 vCPUs (AMD EPYC).", "r²SCAN single point at another spin, in VASP, in the small cell (65 atoms): 55 s on 16 vCPUs (AMD EPYC)."]}